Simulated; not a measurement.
{"material": "Pm-3m NbRh₃(110) on Pnma YScO₃(100)", "family": "metals on semiconductors and insulators", "design": {"substrate": "YScO3", "film": "NbRh3", "fit": 1}, "method": "One abrupt interface between two stoichiometric slabs in vacuum, at 0 K, with the film strained to the substrate. Indices are on the axes of each space group's standard setting. Each crystal was relaxed beforehand in r²SCAN+rVV10 in VASP. The learned potential PET-MAD ranked its faces and endings, and with D3 chose the arrangement, and but for magnetic metals and some other magnets set the film's thinning and inner displacements and each slab's far face, which DFT holds as they are. r²SCAN+rVV10 in our DFT code (PAW, 480 eV, dipole correction) relaxed up to 6 Å on each side of the interface, and the same atoms of each slab alone, for up to three pairs of endings. The values are those of the pair with the highest work of separation less the cost of its two cuts, which is the potential's less what the bare slabs gain in DFT. Band edges are those of the unstrained bulk crystals in HSE06, plus any spin–orbit shift from r²SCAN in VASP, lined up by the atoms' potentials in each slab's middle, and followed to the interface along any field there.", "check_against_measurements": {"summary": "The barriers were compared with published measurements on 249 pairs, whatever face was measured and with a pair's two barriers related by its measured gap, and were 0.45 eV off for electrons and 0.53 for holes (root mean square), with the largest misses on wide gaps. Their differences between two substrates under one metal beat predicting none, though for electrons only narrowly without the gaps of over 5 eV, but those between two metals on one substrate didn't: they were 0.44 eV off against 0.38, though 70% of those measured at 0.2 eV or more had the right sign. The works were compared with those of 62 pairs, mostly from liquid drops on ceramics or glass and then raised by 28% (the median by which the solid metals' calculated surface energies exceed their liquids' measured surface tensions), and were 0.76 J/m² too high on average, most of all on nitrides, SiC and diamond, and their differences were worse than predicting none (1.04 against 0.54 J/m²). The dipole is unchecked. Where two metals' barriers were calculated to differ by 0.65 eV or more, the measured difference was typically a third of that, so a ranking of metals is the calculation's, and may not hold in real contacts. The 25 electron barriers that were calculated at 0.6 eV or less, with 1.5 eV or more for holes, were 0.5 eV too low on average. About a fifth of the library was added after this comparison: most of its magnets, ordered alloys and semimetals, every crystal of over 24 atoms, and those with Pr, Nd or a noble gas. Eleven electron barriers with those metals, seven of them Cr's, were then 0.77 eV off, or 0.43 without Cr on BN, which was 2.2 eV too low. Three more were stopped unfinished.", "properties": {"electron barrier": {"bar": "missed, with an error in a change of substrate of 0.63 eV, against a bar of 0.40 and 1.31 for predicting no change", "least_change_taken_as_resolved": "0.65 eV"}, "hole barrier": {"bar": "missed, with an error in a change of substrate of 0.80 eV, against a bar of 0.40 and 1.71 for predicting no change", "least_change_taken_as_resolved": "0.8 eV"}}, "failed": {"a barrier's change between two metals on one substrate": "an error of 0.44 eV, against a bar of 0.40 and 0.38 for predicting no change", "work of separation": "an error in a change of 1.04 J/m², against a bar of 0.45 and 0.54 for predicting no change"}}, "known_limit": "Against measurements of liquid metals on crystals with a gap, this method's works of separation did worse than predicting no change. They are those of ideal, clean faces, and can be many times the measured ones, above all on diamond, SiC and nitrides.", "warnings": ["Nothing tests how far the two crystals would react in time, or whether this interface could be grown. Other faces, endings or oxygen contents can give very different values."], "substrate": {"formula": "YScO3", "space_group": "Pnma", "lattice_lengths_A": [5.715, 7.888, 5.417], "face": "(100)", "cells_in_the_ending": 1, "outer_planes_before_relaxing": "O₂, YO at 0.8 Å, Sc₂ at 1.1 Å, YO at 1.4 Å", "on_the_relaxed_bare_face": "each element's outermost atom lies at a depth of 0.0 Å for O, 0.7 Å for Y and 0.9 Å for Sc", "hse06_gap_eV": 6.3, "r2scan_rvv10_gap_without_spin_orbit_coupling_eV": 5.03, "spin_orbit_coupling_included": true, "bare_ionisation_energy_eV": 7.09, "bare_electron_affinity_eV": 0.79}, "film": {"formula": "NbRh3", "space_group": "Pm-3m", "lattice_lengths_A": [3.86, 3.86, 3.86], "face": "(110)", "cells_in_the_ending": 1, "outer_planes_before_relaxing": "NbRh, Rh₂ at 1.4 Å, NbRh at 2.7 Å", "on_the_relaxed_bare_face": "each element's outermost atom lies at a depth of 0.0 Å for Rh and 0.1 Å for Nb", "note": "The lattice lengths are the unstrained crystal's, and the bare levels the strained film's.", "bare_work_function_eV": 4.11}, "fit": "2 cells of NbRh₃(110) on 1 of YScO₃(100), with [1-10] along [001], in 42.7 Å² and 110 atoms; the film is strained by +2.2% and −0.8% in the plane and −0.5% along its normal", "values": {"electron_barrier_eV": 2.47, "hole_barrier_eV": 3.83, "work_of_separation_J_per_m2": 2.41, "shortest_distance_across_A": 1.96, "interface_dipole_eV": 0.85}, "standard_errors": {}, "definitions": {"electron_barrier_eV": "The substrate's conduction edge less the Fermi level.", "hole_barrier_eV": "The Fermi level less the substrate's valence edge.", "work_of_separation_J_per_m2": "The energy to part the interface into two relaxed slabs, with the film still strained.", "shortest_distance_across_A": "The shortest distance between an atom of the substrate and one of the film.", "interface_dipole_eV": "How far joining raises the film's levels against the substrate's, from where a common vacuum level puts them."}, "search": ["the learned potential PET-MAD, with D3's dispersion, relaxed 32 placings of 3 pairs of endings, and has a work of separation of 2.61 J/m² for this one", "YScO₃ ends, before relaxing and in one cell of its face, in O₂, YO at 0.8 Å, Sc₂ at 1.1 Å, YO at 1.4 Å", "NbRh₃ ends, before relaxing and in one cell of its face, in NbRh, Rh₂ at 1.4 Å, NbRh at 2.7 Å"], "other_endings": ["in the same DFT with NbRh₃ ending in Rh, NbRh at 1.4 Å, Rh₂ at 2.7 Å (the cut goes through a plane of Rh₂, and leaves it partly filled, with Rh), which ranks 0.35 J/m² behind: electron barrier 2.69 eV, hole barrier 3.61 eV, dipole +0.66 eV and work of separation 2.39 J/m², with a bare work function of 4.14 eV for NbRh₃ and Nb–O nearest across (its joined cell's furthest atom, of O, moved 0.44 Å)", "in the same DFT with NbRh₃ ending in Rh₂, NbRh at 1.4 Å, Rh₂ at 2.7 Å, which ranks 0.57 J/m² behind: electron barrier 3.09 eV, hole barrier 3.21 eV, dipole +0.48 eV and work of separation 1.85 J/m², with a bare work function of 4.37 eV for NbRh₃ and Rh–O nearest across (its joined cell's furthest atom, of O, moved 0.48 Å)"], "bonding": "shortest distance across 1.96 Å (Nb–O, the film's atom first); contacts within 1.17 times their covalent radii and 0.7 Å of both atoms' shortest: Nb–O 4.7 per nm² at 1.96 Å, Rh–Sc 4.7 per nm² at 2.92 Å, Rh–Y 2.3 per nm² at 3.53 Å", "structure": {"cell_A": [[5.417, 0.0, 0.0], [0.0, 7.888, 0.0], [0.0, 0.0, 46.08]], "symbols": "O O Y O Sc Sc O Y O O O O Y O Sc Sc O Y O O O O Y O Sc Sc O Y O O O O Y O Sc Sc O Y O O O O Y O Sc Sc O Y O O O O Y O Sc Sc O Y O O O O Y O Sc Sc O Y O O Rh Rh Nb Rh Rh Rh Nb Rh Rh Rh Nb Rh Rh Rh Nb Rh Rh Rh Nb Rh Rh Rh Nb Rh Rh Rh Nb Rh Rh Rh Nb Rh Rh Rh Nb Rh Rh Rh Nb Rh", "substrate_atoms": 70, "positions_from_the_learned_potential_A": [[3.43, 3.81, 6.74], [3.43, 0.14, 6.74], [2.8, 5.92, 7.42], [0.57, 1.97, 7.19], [5.25, 0.12, 7.6], [5.25, 3.83, 7.6], [4.91, 5.92, 7.75], [2.65, 1.98, 7.75], [1.57, 4.49, 8.7], [1.57, 7.35, 8.7], [4.4, 3.44, 9.34], [4.4, 0.51, 9.35], [0.15, 5.92, 10.01], [1.99, 1.97, 10.02], [2.67, 0.02, 10.38], [2.67, 3.92, 10.38], [3.39, 5.92, 10.63], [5.3, 1.97, 10.77], [1.04, 4.48, 11.53], [1.05, 7.35, 11.53], [3.73, 3.41, 12.14], [3.73, 0.53, 12.14], [2.61, 5.92, 12.88], [0.7, 1.97, 12.91], [0.0, 0.0, 13.24], [0.0, 3.94, 13.24], [4.71, 5.92, 13.57], [2.81, 1.97, 13.6], [1.68, 4.48, 14.34], [1.68, 7.36, 14.34], [4.39, 3.41, 15.0], [4.39, 0.53, 15.0], [0.1, 5.92, 15.73], [2.01, 1.97, 15.77], [2.71, 0.0, 16.1], [2.71, 3.94, 16.1], [3.41, 5.92, 16.42], [5.31, 1.97, 16.46], [1.03, 4.48, 17.2], [1.03, 7.36, 17.2], [3.73, 3.41, 17.85], [3.73, 0.53, 17.85], [2.61, 5.92, 18.59], [0.7, 1.97, 18.63], [0.0, 0.0, 18.96], [0.0, 3.94, 18.96], [4.71, 5.92, 19.28], [2.81, 1.97, 19.32], [1.68, 4.48, 20.06], [1.68, 7.36, 20.06], [4.39, 3.42, 20.71], [4.39, 0.53, 20.72], [0.1, 5.92, 21.43], [2.02, 1.97, 21.51], [2.71, 7.89, 21.79], [2.71, 3.94, 21.79], [3.4, 5.92, 22.13], [5.3, 1.97, 22.16], [1.03, 4.47, 22.9], [1.04, 7.36, 22.9], [3.76, 3.41, 23.56], [3.76, 0.53, 23.56], [2.67, 5.92, 24.27], [0.62, 1.97, 24.34], [0.0, 7.83, 24.63], [0.0, 4.0, 24.63], [4.75, 5.92, 24.83], [2.71, 1.97, 24.96], [1.89, 4.18, 25.52], [1.89, 7.65, 25.52], [0.37, 1.97, 39.34], [3.02, 1.97, 39.34], [1.69, 0.0, 38.17], [4.4, 0.0, 38.06], [3.04, 1.97, 36.75], [0.34, 1.97, 36.75], [4.4, 0.0, 35.43], [1.69, 0.0, 35.4], [0.34, 1.97, 34.07], [3.04, 1.97, 34.07], [1.69, 0.0, 32.71], [4.4, 0.0, 32.71], [3.05, 1.97, 31.32], [0.33, 1.97, 31.34], [4.4, 0.05, 30.01], [1.69, 0.01, 30.05], [0.31, 1.97, 28.54], [3.0, 1.97, 28.43], [1.61, 7.8, 27.47], [4.41, 7.84, 27.37], [0.37, 5.92, 39.34], [3.02, 5.91, 39.34], [1.69, 3.95, 38.17], [4.4, 3.94, 38.06], [3.04, 5.92, 36.75], [0.34, 5.92, 36.75], [4.4, 3.95, 35.43], [1.69, 3.95, 35.4], [0.34, 5.92, 34.07], [3.04, 5.92, 34.07], [1.69, 3.94, 32.71], [4.4, 3.94, 32.71], [3.05, 5.92, 31.35], [0.33, 5.91, 31.36], [4.39, 3.9, 30.01], [1.69, 3.93, 30.06], [0.3, 5.91, 28.65], [3.03, 5.91, 28.61], [1.62, 4.03, 27.47], [4.41, 3.99, 27.37]], "relaxed_positions_A": [[3.43, 3.81, 6.74], [3.43, 0.14, 6.74], [2.8, 5.92, 7.42], [0.57, 1.97, 7.19], [5.25, 0.12, 7.6], [5.25, 3.83, 7.6], [4.91, 5.92, 7.75], [2.65, 1.98, 7.75], [1.57, 4.49, 8.7], [1.57, 7.35, 8.7], [4.4, 3.44, 9.34], [4.4, 0.51, 9.35], [0.15, 5.92, 10.01], [1.99, 1.97, 10.02], [2.67, 0.02, 10.38], [2.67, 3.92, 10.38], [3.39, 5.92, 10.63], [5.3, 1.97, 10.77], [1.04, 4.48, 11.53], [1.05, 7.35, 11.53], [3.73, 3.41, 12.14], [3.73, 0.53, 12.14], [2.61, 5.92, 12.88], [0.7, 1.97, 12.91], [0.0, 0.0, 13.24], [0.0, 3.94, 13.24], [4.71, 5.92, 13.57], [2.81, 1.97, 13.6], [1.68, 4.48, 14.34], [1.68, 7.36, 14.34], [4.39, 3.41, 15.0], [4.39, 0.53, 15.0], [0.1, 5.92, 15.73], [2.01, 1.97, 15.77], [2.71, 0.0, 16.1], [2.71, 3.94, 16.1], [3.41, 5.92, 16.42], [5.31, 1.97, 16.46], [1.03, 4.48, 17.2], [1.03, 7.36, 17.2], [3.73, 3.41, 17.85], [3.73, 0.53, 17.85], [2.61, 5.92, 18.59], [0.7, 1.97, 18.63], [0.0, 0.0, 18.96], [0.0, 3.94, 18.96], [4.71, 5.92, 19.28], [2.81, 1.97, 19.32], [1.68, 4.48, 20.06], [1.68, 7.36, 20.06], [4.38, 3.41, 20.7], [4.38, 0.53, 20.7], [0.09, 5.92, 21.46], [2.01, 1.97, 21.5], [2.71, 7.89, 21.79], [2.71, 3.94, 21.79], [3.38, 5.92, 22.1], [5.3, 1.97, 22.19], [1.03, 4.46, 22.9], [1.03, 7.37, 22.9], [3.76, 3.41, 23.55], [3.76, 0.54, 23.55], [2.65, 5.92, 24.25], [0.6, 1.97, 24.33], [-0.01, 7.83, 24.66], [-0.01, 4.01, 24.66], [4.74, 5.92, 24.77], [2.69, 1.97, 24.93], [1.89, 4.17, 25.51], [1.89, 7.66, 25.51], [0.43, 1.97, 39.37], [3.09, 1.97, 39.37], [1.75, 0.0, 38.2], [4.46, -0.0, 38.09], [3.11, 1.97, 36.77], [0.4, 1.97, 36.77], [4.46, 0.0, 35.46], [1.75, -0.0, 35.42], [0.4, 1.97, 34.09], [3.11, 1.97, 34.09], [1.75, -0.0, 32.73], [4.46, -0.0, 32.73], [3.11, 1.97, 31.37], [0.4, 1.97, 31.37], [4.46, 0.05, 30.02], [1.75, 0.02, 30.08], [0.39, 1.97, 28.54], [3.06, 1.97, 28.45], [1.73, 7.79, 27.46], [4.47, 7.84, 27.42], [0.43, 5.92, 39.37], [3.09, 5.91, 39.37], [1.75, 3.95, 38.2], [4.46, 3.94, 38.09], [3.11, 5.92, 36.77], [0.4, 5.91, 36.77], [4.46, 3.94, 35.46], [1.75, 3.94, 35.42], [0.4, 5.92, 34.09], [3.11, 5.92, 34.09], [1.75, 3.94, 32.73], [4.46, 3.94, 32.73], [3.11, 5.92, 31.38], [0.39, 5.92, 31.38], [4.46, 3.89, 30.02], [1.75, 3.92, 30.08], [0.39, 5.92, 28.66], [3.1, 5.92, 28.65], [1.73, 4.05, 27.46], [4.47, 3.99, 27.42]], "largest_force_eV_per_A": 0.023}, "run_times": ["structure search with the learned potential PET-MAD and D3 (110 atoms): 209 s on 16 vCPUs (AMD EPYC).", "r²SCAN+rVV10 potentials and edges of a bulk crystal in our DFT code (20 atoms): 13 s on 16 vCPUs (AMD EPYC).", "HSE06 band edges of a bulk crystal in our DFT code (20 atoms): 14 s on 60 vCPUs (AMD EPYC).", "r²SCAN+rVV10 relaxation of a slab in our DFT code, 7 runs (40 to 110 atoms): 41 to 1,006 s each on 16 vCPUs (AMD EPYC, Intel Xeon).", "r²SCAN+rVV10 single point of a slab in our DFT code, 7 runs (40 to 110 atoms): 48 to 612 s each on 16 vCPUs (AMD EPYC, Intel Xeon)."]}